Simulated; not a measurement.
{"formula": "Sr3As2", "space_group": "Pnma", "property": "lattice thermal conductivity", "of": {"temperature_K": 300}, "method": {"name": "the phonons' Boltzmann equation with three-phonon, four-phonon and isotope scattering, and wave-like tunnelling between branches, on forces from r²SCAN+rVV10", "program": "The DFT code, phono3py 4.13 and FourPhonon 1.3, with our own scripts for the force constants", "known_error": "In our test of r²SCAN near 300 K on 44 crystals that are bonded in three dimensions, it lay typically 13% above single crystals' measured values and 50% above polycrystals', and one in ten was off by a factor of 2."}, "notes": ["The conductivity is a mean over directions, for the perfect lattice as it is at 0 K, whether or not that survives to this temperature.", "The force constants were fitted to the forces in 70 randomly displaced supercells, with Born charges found by perturbation theory with r²SCAN.", "The strongest bonds set the cubic forces' share, which says little of a loosely held atom.", "The carriers' medians are weighted by the heat that each mode carries, and that of the free path needn't be the product of the other two. These medians follow whichever modes still carry the heat, so more scattering can raise them.", "Branches are counted from the lowest at each wavevector.", "The phonons' mesh has 315 wavevectors, and a listed mode's share of the heat is that of all its equivalent wavevectors together. The modes nearest Γ also stand for the longer waves that the mesh misses, so their shares, and those of the lowest frequencies, depend on the mesh.", "Tunnelling between branches is in the conductivity, and is left out of the shares of the heat and of the medians.", "An element's sites are numbered in the order in which the structure lists them.", "Wavevectors q are in the reciprocal axes of the conventional cell.", "The remaining notes are on the crystal's structure and ground state.", "The gap in r²SCAN+rVV10 is typically 20 to 30% too narrow, by our tests."], "values": {"conductivity_W_per_m_K": 1.5, "conductivity_by_axis_W_per_m_K": {"a": 1.4, "b": 2.0, "c": 1.1}, "isotopically_pure_conductivity_W_per_m_K": 1.5, "conductivity_in_100_nm_grains_W_per_m_K": 1.2, "conductivity_by_axis_within_one_100_nm_grain_W_per_m_K": {"a": 1.2, "b": 1.6, "c": 0.91}, "frequency_below_which_heat_is_carried_in_100_nm_grains_cm-1": {"50%": 53, "90%": 122}, "percent_of_heat_by_the_lowest_three_branches_in_100_nm_grains": 42, "lattice_thermal_diffusivity_mm2_per_s": 1.2, "isochoric_heat_capacity_MJ_per_m3_K": 1.27, "heat_carriers": {"median_free_path_nm": 13, "median_speed_km_per_s": 2.0, "median_lifetime_ps": 6.1, "percent_of_heat_capacity_that_carries_half_the_heat": 1.7}, "frequency_below_which_heat_is_carried_cm-1": {"50%": 45, "90%": 116}, "percent_of_heat_by_frequency_cm-1": {"0 to 20": 14, "20 to 40": 30, "40 to 60": 20, "60 to 80": 11, "80 to 100": 10, "100 to 120": 7, "120 to 140": 4, "140 to 160": 2, "over 160": 3}, "percent_of_heat_by_branch": {"1": 19, "2": 16, "3": 15, "4": 4, "5": 8, "6": 2, "7 to 60": 35}, "modes_that_carry_the_most_heat": [{"branch": 3, "at": "q = (0, 1/15, 0)", "equivalent_wavevectors": 2, "frequency_cm-1": 21, "speed_km_per_s": 4.2, "lifetime_ps": 46, "percent_of_heat": 3.7}, {"branch": 5, "at": "q = (1/7, 1/15, 1/3)", "equivalent_wavevectors": 8, "frequency_cm-1": 40, "speed_km_per_s": 3.6, "lifetime_ps": 8.8, "percent_of_heat": 2.2}, {"branch": 3, "at": "q = (1/7, 1/15, 0)", "equivalent_wavevectors": 4, "frequency_cm-1": 31, "speed_km_per_s": 4.0, "lifetime_ps": 14, "percent_of_heat": 2.1}, {"branch": 3, "at": "q = (1/7, 0, 0)", "equivalent_wavevectors": 2, "frequency_cm-1": 22, "speed_km_per_s": 3.7, "lifetime_ps": 25, "percent_of_heat": 2.1}, {"branch": 2, "at": "q = (1/7, 1/15, 1/3)", "equivalent_wavevectors": 8, "frequency_cm-1": 24, "speed_km_per_s": 2.3, "lifetime_ps": 17, "percent_of_heat": 1.7}, {"branch": 1, "at": "q = (1/7, 1/15, 0)", "equivalent_wavevectors": 4, "frequency_cm-1": 17, "speed_km_per_s": 2.1, "lifetime_ps": 37, "percent_of_heat": 1.6}, {"branch": 1, "at": "q = (0, 1/15, 1/3)", "equivalent_wavevectors": 4, "frequency_cm-1": 19, "speed_km_per_s": 2.2, "lifetime_ps": 26, "percent_of_heat": 1.4}, {"branch": 5, "at": "q = (1/7, 0, 1/3)", "equivalent_wavevectors": 4, "frequency_cm-1": 35, "speed_km_per_s": 3.2, "lifetime_ps": 12, "percent_of_heat": 1.4}], "heat_capacity_weighted_anharmonic_linewidth_percent_of_frequency": 1.8, "cubic_forces_at_classical_thermal_displacements_percent_of_harmonic": 17, "four_phonon_percent_of_heat_carrying_phonons_scattering": 7, "tunnelling_percent_of_conductivity": 14}, "structure": {"cell": {"a": 8.126, "b": 4.536, "c": 17.212}, "sites": [["Sr", "4c", 0.0178, 0.25, 0.106], ["Sr", "4c", 0.1425, 0.25, 0.7172], ["Sr", "4c", 0.369, 0.25, 0.9363], ["As", "4c", 0.1537, 0.25, 0.3007], ["As", "4c", 0.2681, 0.25, 0.5448]], "relaxed_in": "r²SCAN+rVV10", "starting_structure": "a guess, made by putting other elements into another crystal's structure, and relaxing or resizing it with learned potentials"}, "ground_state": {"method": "r²SCAN+rVV10", "program": "dft", "energy_above_hull_meV_per_atom": 0, "magnetic_order": "none"}, "notes_on_the_results": {"notes": ["The conductivity would be 8% higher without four-phonon scattering, and 1% lower in the relaxation-time approximation.", "Our own correction for the longest sound waves, which phono3py's mesh samples poorly, gives 10% of the conductivity.", "The grains' walls are taken to scatter every phonon. The conductivity in grains includes 0.21 W/(m K) of tunnelling, which was calculated again with the walls' scattering added to the modes' widths. The values by axis within one grain include tunnelling.", "Tunnelling isn't calculated again for the mean values without four-phonon scattering and with one isotope of each element, but is held at 0.21 W/(m K).", "By the fitted force constants, the lowest optical mode at Γ is 41 cm⁻¹, moving the atoms mostly along b, with 70% of its kinetic energy on Sr (44% on Sr3 and 24% on Sr1) and 30% on As (27% on As2); and the lowest mode of the waves that double the cell, at q = (0, 0, 1/2), is 23 cm⁻¹, moving the atoms mostly along b, with 65% of its kinetic energy on Sr (23% on Sr3 and 21% on Sr2) and 35% on As (18% on As2 and 17% on As1). Under 40 cm⁻¹ the fit can be off by tens of cm⁻¹, and can hide a weak instability. A mode can be low because its atoms are heavy, so these shares needn't show which atom is held most loosely.", "A separate calculation of its harmonic spectrum, by frozen waves, found no imaginary mode at its own wavevectors."]}, "run_times": {"this_property": ["Drawing of randomly displaced supercells: 2 s on 4 vCPUs (AMD EPYC).", "r²SCAN+rVV10 single point, 74 runs: from 11 s (60 atoms, 4 k-points) to 58 s (100 atoms, 6 k-points) on 16 vCPUs, summing to 26 min.", "r²SCAN DFPT permittivity and Born charges with their ground state (20 atoms, 48 k-points, 135-point k-mesh for the density and further k-points of its own for the field's response): 2.5 min on 16 vCPUs (AMD EPYC).", "phono3py and FourPhonon, phonon Boltzmann transport with three-phonon scattering and randomly sampled four-phonon processes, after a fit of force constants to given forces (20 atoms, 315 three-phonon q-points): 3.9 min on 16 vCPUs (AMD EPYC).", "Together these used 8.7 vCPU-hours."]}}